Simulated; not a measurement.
{"material": "Fm-3m PtSn₂(110) on P-4m2 HgCdTe₂(100) [zincblende (110)]", "family": "metals on semiconductors and insulators", "design": {"substrate": "HgCdTe2", "film": "PtSn2", "fit": 1}, "method": "One abrupt interface between two stoichiometric slabs in vacuum, at 0 K, with the film strained to the substrate. Indices are on the axes of each space group's standard setting. Each crystal was relaxed beforehand in r²SCAN+rVV10 in VASP. The learned potential PET-MAD ranked its faces and endings, and with D3 chose the arrangement, and but for magnetic metals and some other magnets set the film's thinning and inner displacements and each slab's far face, which DFT holds as they are. r²SCAN+rVV10 in our DFT code (PAW, 480 eV, dipole correction) relaxed up to 6 Å on each side of the interface, and the same atoms of each slab alone, for up to three pairs of endings. The values are those of the pair with the highest work of separation less the cost of its two cuts, which is the potential's less what the bare slabs gain in DFT. Band edges are those of the unstrained bulk crystals in HSE06, plus any spin–orbit shift from r²SCAN in VASP, lined up by the atoms' potentials in each slab's middle, and followed to the interface along any field there.", "check_against_measurements": {"summary": "The barriers were compared with published measurements on 249 pairs, whatever face was measured and with a pair's two barriers related by its measured gap, and were 0.45 eV off for electrons and 0.53 for holes (root mean square), with the largest misses on wide gaps. Their differences between two substrates under one metal beat predicting none, though for electrons only narrowly without the gaps of over 5 eV, but those between two metals on one substrate didn't: they were 0.44 eV off against 0.38, though 70% of those measured at 0.2 eV or more had the right sign. The works were compared with those of 62 pairs, mostly from liquid drops on ceramics or glass and then raised by 28% (the median by which the solid metals' calculated surface energies exceed their liquids' measured surface tensions), and were 0.76 J/m² too high on average, most of all on nitrides, SiC and diamond, and their differences were worse than predicting none (1.04 against 0.54 J/m²). The dipole is unchecked. Where two metals' barriers were calculated to differ by 0.65 eV or more, the measured difference was typically a third of that, so a ranking of metals is the calculation's, and may not hold in real contacts. The 25 electron barriers that were calculated at 0.6 eV or less, with 1.5 eV or more for holes, were 0.5 eV too low on average. About a fifth of the library was added after this comparison: most of its magnets, ordered alloys and semimetals, every crystal of over 24 atoms, and those with Pr, Nd or a noble gas. Eleven electron barriers with those metals, seven of them Cr's, were then 0.77 eV off, or 0.43 without Cr on BN, which was 2.2 eV too low. Three more were stopped unfinished.", "properties": {"electron barrier": {"bar": "missed, with an error in a change of substrate of 0.63 eV, against a bar of 0.40 and 1.31 for predicting no change", "least_change_taken_as_resolved": "0.65 eV"}, "hole barrier": {"bar": "missed, with an error in a change of substrate of 0.80 eV, against a bar of 0.40 and 1.71 for predicting no change", "least_change_taken_as_resolved": "0.8 eV"}}, "failed": {"a barrier's change between two metals on one substrate": "an error of 0.44 eV, against a bar of 0.40 and 0.38 for predicting no change", "work of separation": "an error in a change of 1.04 J/m², against a bar of 0.45 and 0.54 for predicting no change"}}, "known_limit": "Against measurements of liquid metals on crystals with a gap, this method's works of separation did worse than predicting no change. They are those of ideal, clean faces, and can be many times the measured ones, above all on diamond, SiC and nitrides.", "warnings": ["Spin–orbit coupling may close or invert HgCdTe₂'s gap, which these edges don't allow for, so they may be out by a few tenths of an eV.", "Under this face, HgCdTe₂'s ordered cell has planes with unlike shares of Hg and Cd, where a random alloy's are alike. So its bare levels and the values belong to this ordering and ending, and needn't be the alloy's.", "HgCdTe₂ is a small ordered cell, which stands for a crystal whose mixed atoms are usually disordered. Its gap and band edges may differ from a random one's by a few tenths of an eV.", "Nothing tests how far the two crystals would react in time, or whether this interface could be grown. Other faces, endings or oxygen contents can give very different values."], "caution": "Some of these results are doubtful; see the notes after them.", "substrate": {"formula": "HgCdTe2", "space_group": "P-4m2", "lattice_lengths_A": [4.609, 4.609, 6.555], "face": "(100)", "cells_in_the_ending": 1, "outer_planes_before_relaxing": "HgTe, CdTe at 2.3 Å", "on_the_relaxed_bare_face": "each element's outermost atom lies at a depth of 0.0 Å for Te, 0.8 Å for Hg and 2.4 Å for Cd", "hse06_gap_eV": 0.43, "r2scan_rvv10_gap_without_spin_orbit_coupling_eV": 0.29, "spin_orbit_coupling_included": true, "bare_ionisation_energy_eV": 5.2, "bare_electron_affinity_eV": 4.77}, "film": {"formula": "PtSn2", "space_group": "Fm-3m", "lattice_lengths_A": [6.455, 6.455, 6.455], "face": "(110)", "cells_in_the_ending": 1, "outer_planes_before_relaxing": "PtSn₂, PtSn₂ at 2.3 Å", "on_the_relaxed_bare_face": "each element's outermost atom lies at a depth of 0.0 Å for Sn and 0.3 Å for Pt", "note": "The lattice lengths are the unstrained crystal's, and the bare levels the strained film's.", "bare_work_function_eV": 4.58}, "fit": "1 cell of PtSn₂(110) on 1 of HgCdTe₂(100), with [1-10] along [010], in 30.2 Å² and 38 atoms; the film is strained by +1.6% and +1.0% in the plane and −1.3% along its normal", "values": {"electron_barrier_eV": -0.09, "hole_barrier_eV": 0.52, "work_of_separation_J_per_m2": 0.67, "shortest_distance_across_A": 2.76, "interface_dipole_eV": -0.1}, "standard_errors": {"electron_barrier_eV": 0.2, "hole_barrier_eV": 0.2, "interface_dipole_eV": 0.2}, "definitions": {"electron_barrier_eV": "The substrate's conduction edge less the Fermi level.", "hole_barrier_eV": "The Fermi level less the substrate's valence edge.", "work_of_separation_J_per_m2": "The energy to part the interface into two relaxed slabs, with the film still strained.", "shortest_distance_across_A": "The shortest distance between an atom of the substrate and one of the film.", "interface_dipole_eV": "How far joining raises the film's levels against the substrate's, from where a common vacuum level puts them.", "standard_errors": "Rough allowances for tied endings, a field in a slab, charge in r²SCAN's bands or a semimetal's gap on the k-mesh. They aren't statistical, and leave out the method's own error."}, "search": ["the learned potential PET-MAD, with D3's dispersion, relaxed 32 placings of 2 pairs of endings, and has a work of separation of 0.86 J/m² for this one", "HgCdTe₂ ends, before relaxing and in one cell of its face, in HgTe, CdTe at 2.3 Å", "PtSn₂ ends, before relaxing and in one cell of its face, in PtSn₂, PtSn₂ at 2.3 Å", "HgCdTe₂'s indices are on its ordered cell's axes, and its (100) is the (110) face of its parent zincblende"], "other_endings": ["in the same DFT with HgCdTe₂ ending in CdTe, HgTe at 2.3 Å, which ranks 0.08 J/m² behind: electron barrier −0.16 eV, hole barrier 0.60 eV, dipole +0.08 eV and work of separation 0.59 J/m², with a bare ionisation energy of 5.10 eV for HgCdTe₂ and Pt–Cd nearest across (its joined cell's furthest atom, of Cd, moved 0.35 Å; less sure, for charge in r²SCAN's own bands and a negative barrier)"], "bonding": "shortest distance across 2.76 Å (Pt–Te, the film's atom first); contacts within 1.17 times their covalent radii and 0.7 Å of both atoms' shortest: Pt–Te 3.3 per nm² at 2.76 Å, Sn–Hg 6.6 per nm² at 2.85–2.95 Å", "structure": {"cell_A": [[4.609, 0.0, 0.0], [0.0, 6.555, 0.0], [0.0, 0.0, 48.0]], "symbols": "Cd Te Hg Te Cd Te Hg Te Cd Te Hg Te Cd Te Hg Te Cd Te Hg Te Pt Sn Sn Pt Sn Sn Pt Sn Sn Pt Sn Sn Pt Sn Sn Pt Sn Sn", "substrate_atoms": 20, "positions_from_the_learned_potential_A": [[2.31, 2.85, 7.43], [0.0, 1.51, 6.61], [0.0, 0.12, 9.04], [2.31, 4.98, 9.2], [2.3, 3.28, 11.46], [0.0, 1.65, 11.46], [0.0, 0.0, 13.76], [2.3, 4.91, 13.76], [2.3, 3.28, 16.07], [0.0, 1.65, 16.07], [0.0, 0.0, 18.37], [2.3, 4.91, 18.37], [2.3, 3.28, 20.68], [0.0, 1.65, 20.68], [0.0, 0.0, 22.98], [2.3, 4.91, 22.98], [2.32, 3.31, 25.28], [0.02, 1.69, 25.28], [0.01, 0.38, 27.73], [2.32, 4.97, 27.56], [0.03, 0.79, 41.11], [2.34, 5.7, 41.39], [2.34, 2.42, 41.38], [2.34, 4.07, 38.99], [0.04, 2.47, 39.05], [0.03, 5.66, 39.06], [0.04, 0.79, 36.79], [2.34, 5.72, 36.8], [2.34, 2.41, 36.79], [2.34, 4.06, 34.54], [0.04, 2.44, 34.54], [0.04, 5.69, 34.54], [0.03, 0.82, 32.3], [2.34, 5.73, 32.32], [2.34, 2.41, 32.26], [2.34, 4.01, 30.12], [0.03, 2.37, 29.9], [0.03, 5.55, 30.2]], "relaxed_positions_A": [[2.31, 2.85, 7.43], [0.0, 1.51, 6.61], [0.0, 0.12, 9.04], [2.31, 4.98, 9.2], [2.3, 3.28, 11.46], [0.0, 1.65, 11.46], [0.0, 0.0, 13.76], [2.3, 4.91, 13.76], [2.3, 3.28, 16.07], [0.0, 1.65, 16.07], [0.0, 0.0, 18.37], [2.3, 4.91, 18.37], [2.3, 3.28, 20.68], [0.0, 1.65, 20.68], [0.0, 0.0, 22.98], [2.3, 4.91, 22.98], [2.32, 3.31, 25.31], [0.01, 1.69, 25.26], [0.01, 0.37, 27.71], [2.32, 5.0, 27.54], [0.02, 0.77, 41.12], [2.33, 5.68, 41.4], [2.33, 2.41, 41.38], [2.33, 4.05, 38.99], [0.03, 2.45, 39.06], [0.03, 5.64, 39.06], [0.03, 0.77, 36.8], [2.33, 5.7, 36.8], [2.33, 2.39, 36.8], [2.33, 4.05, 34.55], [0.03, 2.42, 34.55], [0.03, 5.67, 34.55], [0.03, 0.8, 32.37], [2.33, 5.7, 32.33], [2.33, 2.39, 32.26], [2.33, 3.97, 30.1], [0.02, 2.35, 29.91], [0.02, 5.56, 30.22]], "largest_force_eV_per_A": 0.007}, "notes_on_the_results": {"warnings": ["The Fermi level has reached r²SCAN's own conduction band, whose carriers hold it back, so the barriers are less sure. The edges are read just behind the relaxed atoms.", "A negative barrier's size isn't reliable, since the edges were corrected after the charge had settled, and the k-mesh misses the band's extremum. It means that there is little or no barrier, and that the other is about the gap."]}, "run_times": ["structure search with the learned potential PET-MAD and D3 (38 atoms): 115 s on 16 vCPUs (AMD EPYC).", "r²SCAN+rVV10 potentials and edges of a bulk crystal in our DFT code (4 atoms): 4 s on 16 vCPUs (AMD EPYC).", "HSE06 band edges of a bulk crystal in our DFT code (4 atoms): 8 s on 16 vCPUs (AMD EPYC).", "r²SCAN+rVV10 relaxation of a slab in our DFT code, 5 runs (18 to 38 atoms): 47 to 240 s each on 16 vCPUs (Intel Xeon).", "r²SCAN+rVV10 single point of a slab in our DFT code, 5 runs (18 to 38 atoms): 40 to 229 s each on 16 vCPUs (Intel Xeon)."]}